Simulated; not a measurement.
{"formula": "LiAc6Si2S14", "space_group": "P3", "property": "Bader charges", "method": {"name": "r²SCAN+rVV10, with Bader's analysis of the density", "program": "our DFT code", "known_error": "In our tests on over 100 crystals, our DFT code's and VASP's mean charges of an element differed by 0.01 e in the median, and by about 0.3 e at most, in perchlorates, where our DFT code's match a calculation with all the electrons."}, "notes": ["Sites are numbered by element in the order of the structure's list, and are given only where an element's atoms differ by 0.05 e or more.", "A Bader charge is not an oxidation state: in a salt it's usually smaller, and in an alloy it also counts how the atoms share the space.", "Our own script averages the atoms' charges, and gives any maximum of the density on a bond between two like atoms of a non-metal or metalloid to those atoms.", "Electrons between the atoms, as in an electride, count as an atom's unless the density has a maximum there.", "The values leave out spin–orbit coupling."], "caution": "The crystal's structure or ground state is in some doubt; see the notes after the results.", "structure": {"cell": {"a": 10.659, "c": 5.846}, "sites": [["Li", "1a", 0, 0, -0.0059], ["Ac", "3d", 0.12, 0.3563, 0.2533], ["Ac", "3d", 0.3562, 0.2359, 0.7462], ["Si", "1b", "1/3", "2/3", 0.6724], ["Si", "1c", "2/3", "1/3", 0.1666], ["S", "1b", "1/3", "2/3", 0.0315], ["S", "1c", "2/3", "1/3", 0.5263], ["S", "3d", 0.082, 0.2462, 0.7641], ["S", "3d", 0.1215, 0.5939, 0.5367], ["S", "3d", 0.2473, 0.166, 0.2494], ["S", "3d", 0.5276, 0.1213, 0.0326]], "relaxed_in": "r²SCAN+rVV10", "starting_structure": "a guess, made by putting other elements into another crystal's structure, and relaxing or resizing it with learned potentials"}, "values": {"mean_charges_e": {"Li": 0.9, "Ac": 2.1, "Si": 2.71, "S": -1.35}, "charges_of_unlike_sites_e": {"S1": -1.41, "S2": -1.41, "S3": -1.32, "S4": -1.38, "S5": -1.29, "S6": -1.37}, "mean_basin_volumes_Å3": {"Li": 3.8, "Ac": 23.9, "Si": 5.5, "S": 29.8}}, "ground_state": {"method": "r²SCAN+rVV10", "program": "our DFT code", "energy_above_hull_meV_per_atom": 50, "magnetic_order": "ferromagnetic", "kind_of_order_is_decided_in_this_method": false}, "notes_on_the_results": {"notes": ["The remaining notes are on the crystal's structure and ground state.", "The magnetic order is undecided, since no order with opposed spins was tried. DFT often gives a metal weak moments that the real one lacks, so this one's may not be real.", "The ground state's Fermi level lies about 0.2 eV below a gap of about 2.5 eV, with 1 hole between them for every 23 atoms. A functional without exact exchange, or a high symmetry, can spread out a carrier that the real crystal traps.", "The moments vanish in a run with spin–orbit coupling, so the magnetic order that is given may exist only without it."]}, "run_times": {"this_property": ["Our DFT code, r²SCAN+rVV10 single point with Bader charges (23 atoms, 192 k-points, spin-polarised): 5.2 min on 16 vCPUs (Intel Xeon)."]}}